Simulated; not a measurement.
{"series": "Paramagnetic Ir on a cation's site, where that cation's formal charge and the defect's charge add to +3, with S = 1", "what_changes": "the host or the site, and with them perhaps the atom that holds the spin", "about": "These values are gathered from the members' own records, and the series may have further members that aren't given here. A pair of members is compared in the methods that have both. The methods disagree on it if two put it in opposite orders, each by more than any stated margin, and it's otherwise too close to tell if one is within that margin. Signs are counted likewise. A percentage is null where the mean size is within the margin. Agreement between methods doesn't show that they're right.", "quantities": [{"quantity": "the isotropic hyperfine coupling of ¹⁹³Ir, in MHz", "methods_and_checks": ["These are calculated by DFT in VASP, in HSE06, a dielectric-dependent PBE0, r²SCAN and PBEsol, all at HSE06's static structure, with no spin–orbit coupling. Even in the hybrids, a small isotropic part can be off by tens of per cent or more for that reason, as each record's tests on radicals show. Each cell has one k-point. For the same spin density a coupling goes as 1/S. Against measured couplings, HSE06's median error in size was 7% for nuclei other than transition-metal guests' own, which passed our check, and 39% for those, which missed it: d³ and d⁵ ions were too small, and the d⁷ and d⁸ ions of Co, Ni and Cu too large."], "members": [{"member": "Ir_Al(0) in wurtzite AlN", "note": "the PAW file's error in its metal's a is large", "HSE06": -61.7, "DD-PBE0": -66.8, "PBEsol": -32.3}, {"member": "Ir_Ga(0) in crystalline InGaZnO₄, with Ga and Zn ordered in rows", "note": "the PAW file's error in its metal's a is large", "HSE06": -56.8, "DD-PBE0": -65.2, "PBEsol": -14.3}, {"member": "Ir_Ga(0) in wurtzite GaN", "note": "the PAW file's error in its metal's a is large", "HSE06": -61.7, "DD-PBE0": -60.3, "PBEsol": -28.9}, {"member": "Ir_Ga(0) in zinc-blende GaAs", "note": "another state is close; the PAW file's error in its metal's a is large", "HSE06": -36.3, "DD-PBE0": -25.5, "PBEsol": -12.1}, {"member": "Ir_In(0) in zinc-blende InP", "note": "another state is close; the PAW file's error in its metal's a is large", "HSE06": -41.2, "DD-PBE0": -31.7, "PBEsol": -15.6}, {"member": "Ir_Si(-1) in α-quartz SiO₂", "note": "the PAW file's error in its metal's a is large", "HSE06": -68.8, "DD-PBE0": -95.2, "PBEsol": -42.0}, {"member": "Ir_Si(-1) in β-Si₃N₄", "note": "another state is close; the PAW file's error in its metal's a is large", "HSE06": -63.8, "DD-PBE0": -69.9, "PBEsol": -34.9}, {"member": "Ir_Zn(+1) in wurtzite ZnO", "note": "the PAW file's error in its metal's a is large", "HSE06": -45.7, "DD-PBE0": -50.8, "PBEsol": -1.84}], "agreement": {"margin": 1.0, "all methods": {"on_each_member's_sign": {"agree": 8, "disagree": 0}, "on_each_pair's_order": {"agree": 23, "disagree": 4, "too_close_to_tell": 1}}, "DD-PBE0 against HSE06": {"on_each_member's_sign": {"agree": 8, "disagree": 0}, "on_each_pair's_order": {"agree": 26, "disagree": 1, "too_close_to_tell": 1}, "mean_difference": -3.68, "mean_absolute_difference_as_percent_of_the_mean_size": 16.7, "mean_absolute_difference_in_changes_between_members_as_percent_of_their_mean_size": 94.7}, "PBEsol against HSE06": {"on_each_member's_sign": {"agree": 8, "disagree": 0}, "on_each_pair's_order": {"agree": 24, "disagree": 3, "too_close_to_tell": 1}, "mean_difference": 31.8, "mean_absolute_difference_as_percent_of_the_mean_size": 58.3, "mean_absolute_difference_in_changes_between_members_as_percent_of_their_mean_size": 61.2}}}, {"quantity": "the net spin in the space that is nearer to the guest than to any other atom, in electrons", "methods_and_checks": ["These are calculated by DFT in VASP, in HSE06, a dielectric-dependent PBE0, r²SCAN and PBEsol, all at HSE06's static structure, with no spin–orbit coupling. Even in the hybrids, a small isotropic part can be off by tens of per cent or more for that reason, as each record's tests on radicals show. Each cell has one k-point. For the same spin density a coupling goes as 1/S. Against measured couplings, HSE06's median error in size was 7% for nuclei other than transition-metal guests' own, which passed our check, and 39% for those, which missed it: d³ and d⁵ ions were too small, and the d⁷ and d⁸ ions of Co, Ni and Cu too large."], "members": [{"member": "Ir_Al(0) in wurtzite AlN", "note": "the PAW file's error in its metal's a is large", "HSE06": 1.229, "DD-PBE0": 1.224, "r²SCAN": 1.186, "PBEsol": 1.084}, {"member": "Ir_Ga(0) in crystalline InGaZnO₄, with Ga and Zn ordered in rows", "note": "the PAW file's error in its metal's a is large", "HSE06": 1.442, "DD-PBE0": 1.442, "r²SCAN": 1.386, "PBEsol": 1.295}, {"member": "Ir_Ga(0) in wurtzite GaN", "note": "the PAW file's error in its metal's a is large", "HSE06": 1.246, "DD-PBE0": 1.216, "r²SCAN": 1.196, "PBEsol": 1.096}, {"member": "Ir_Ga(0) in zinc-blende GaAs", "note": "another state is close; the PAW file's error in its metal's a is large", "HSE06": 0.944, "DD-PBE0": 0.831, "r²SCAN": 0.885, "PBEsol": 0.735}, {"member": "Ir_In(0) in zinc-blende InP", "note": "another state is close; the PAW file's error in its metal's a is large", "HSE06": 0.876, "DD-PBE0": 0.783, "r²SCAN": 0.802, "PBEsol": 0.673}, {"member": "Ir_Si(-1) in α-quartz SiO₂", "note": "the PAW file's error in its metal's a is large", "HSE06": 1.436, "DD-PBE0": 1.5, "r²SCAN": 1.385, "PBEsol": 1.314}, {"member": "Ir_Si(-1) in β-Si₃N₄", "note": "another state is close; the PAW file's error in its metal's a is large", "HSE06": 1.212, "DD-PBE0": 1.213, "r²SCAN": 1.164, "PBEsol": 1.073}, {"member": "Ir_Zn(+1) in wurtzite ZnO", "note": "the PAW file's error in its metal's a is large", "HSE06": 1.42, "DD-PBE0": 1.412, "r²SCAN": 1.355, "PBEsol": 1.244}], "agreement": {"margin": 0.02, "all methods": {"on_each_member's_sign": {"agree": 8, "disagree": 0}, "on_each_pair's_order": {"agree": 23, "disagree": 0, "too_close_to_tell": 5}}, "DD-PBE0 against HSE06": {"on_each_member's_sign": {"agree": 8, "disagree": 0}, "on_each_pair's_order": {"agree": 23, "disagree": 0, "too_close_to_tell": 5}, "mean_difference": -0.023, "mean_absolute_difference_as_percent_of_the_mean_size": 3.2, "mean_absolute_difference_in_changes_between_members_as_percent_of_their_mean_size": 25.5}, "r²SCAN against HSE06": {"on_each_member's_sign": {"agree": 8, "disagree": 0}, "on_each_pair's_order": {"agree": 24, "disagree": 0, "too_close_to_tell": 4}, "mean_difference": -0.0558, "mean_absolute_difference_as_percent_of_the_mean_size": 4.5, "mean_absolute_difference_in_changes_between_members_as_percent_of_their_mean_size": 4.7}, "PBEsol against HSE06": {"on_each_member's_sign": {"agree": 8, "disagree": 0}, "on_each_pair's_order": {"agree": 24, "disagree": 0, "too_close_to_tell": 4}, "mean_difference": -0.161, "mean_absolute_difference_as_percent_of_the_mean_size": 13.2, "mean_absolute_difference_in_changes_between_members_as_percent_of_their_mean_size": 14.5}}}]}